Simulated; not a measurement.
{"formula": "Cs3NbF8", "space_group": "P6_3mc", "property": "orbital make-up of the electronic states", "method": {"name": "r²SCAN, with Löwdin's projections of the states", "program": "our DFT code", "known_error": "In our tests on 61 crystals, our DFT code and VASP agreed within 0.05 eV on a centre and 1 point on a share nine times in ten, but another choice of orbitals often changes a share by 10 to 60% of itself, and typically moves a centre by 0.1 eV, or by 0.3 for an early metal's d and 0.7 for a metal's p."}, "notes": ["Our DFT code projects the states on free atoms' orbitals, made orthogonal by Löwdin's method, and our own script averages over energy, so counts and shares are approximate.", "A shell's centre is the mean energy of the middle 80% of its filled states, over all its element's atoms, and its marks are the means around their 10% and 90% points. Its count includes its share of the bonds, so a formally empty shell has one too.", "What a shell has below the lowest energy that is counted, as in the 2s bands of N, O and F, is left out, so its count can be short.", "Energies are from the valence-band top, and states are counted down to −12 eV, or −17 for Cs 5p. A shell may have gaps between its marks, so its centre is a mean and needn't be a level. Weight in a distant band can pull a mark far out, and the centre too.", "The shares of the highest filled and the lowest empty state are means over any states that are degenerate with them. Those within 0.3 eV can differ, since a flatter band nearby can outweigh that state.", "The rest of the states lies in shells that aren't named, such as most elements' outer s, or in no orbital, as between the atoms. Most metals' empty p shells aren't projected on, so their neighbours' counts and shares take in part of that weight.", "The empty d shell of Cs isn't projected on, so the other atoms' shares take in part of that weight.", "These states are calculated without spin–orbit coupling, which would split Cs 5p.", "The remaining notes are on the crystal's structure and ground state.", "The gap of a halide in r²SCAN is typically 25 to 35% too narrow, by our tests."], "structure": {"cell": {"a": 8.955, "c": 6.939}, "sites": [["Cs", "6c", 0.1588, 0.8412, 0], ["Nb", "2b", "1/3", "2/3", 0.4961], ["F", "2a", 0, 0, 0.2534], ["F", "2b", "1/3", "2/3", 0.7791], ["F", "6c", 0.2113, 0.7887, 0.5675], ["F", "6c", 0.4298, 0.5702, 0.3116]], "relaxed_in": "r²SCAN", "starting_structure": "a guess, made by putting other elements into another crystal's structure, and relaxing or resizing it with learned potentials"}, "values": {"filled_shells": {"Cs 5p": {"electrons_per_atom": 5.9, "centre_eV": -5.52, "lower_mark_eV": -6.1, "upper_mark_eV": -4.2}, "Nb 4d": {"electrons_per_atom": 2.1, "centre_eV": -4.98, "lower_mark_eV": -5.9, "upper_mark_eV": -4.5}, "F 2p": {"electrons_per_atom": 5.6, "centre_eV": -2.96, "lower_mark_eV": -5.2, "upper_mark_eV": -0.7}}, "shares_within_0.3_eV_of_the_valence_band_top_percent": {"F 2p": 95, "the rest": 5}, "shares_within_0.3_eV_of_the_conduction_band_bottom_percent": {"Nb 4d": 72, "F 2p": 22, "the rest": 6}, "shares_of_the_highest_filled_state_percent": {"F 2p": 98, "the rest": 2}, "shares_of_the_lowest_empty_state_percent": {"Nb 4d": 72, "F 2p": 21, "the rest": 7}}, "ground_state": {"method": "r²SCAN", "program": "our DFT code", "energy_above_hull_meV_per_atom": 0, "magnetic_order": "none"}, "notes_on_the_results": {"notes": ["The highest energy at which Cs 5p holds most of the states is −5.23 eV, with no empty range between that and the next filled states."]}, "run_times": {"this_property": ["Our DFT code, r²SCAN single point with density of states (24 atoms, 4×4×4 k-mesh, 392-point k-mesh for the density of states): 66 s on 16 vCPUs (Intel Xeon)."]}}